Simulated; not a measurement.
{"series": "Thermal ALD from Ni(acac)2 and SiH4 and then H2", "what_changes": "the film or its face", "about": "These values are gathered from the members' own records, and the series may have further members that aren't given here. A pair of members is compared in the methods that have both. The methods disagree on it if two put it in opposite orders, each by more than any stated margin, and it's otherwise too close to tell if one is within that margin. Signs are counted likewise. A percentage is null where the mean size is within the margin. Agreement between methods doesn't show that they're right.", "quantities": [{"quantity": "the lowest temperature at which one dose of the precursor by itself leaves a C atom a nm² in broken ligands, in K", "methods_and_checks": ["Our own mean-field simulations of thermal ALD on one face of the film, every 25 °C from 50 to 650 °C, with rate constants from plane-wave DFT: rev-vdW-DF2's structures and vibrations, and each functional's single points. Doses are 10 Pa of the precursor for 2 s and 100 Pa of each co-reactant for 10 s. optB88-vdW is close kin to rev-vdW-DF2, and RPBE has no dispersion, which can give a molecule a false barrier to landing. The model has only the film's own surface and buries free carbon only where a quantity says so, so it can miss the decomposition that ends a real window. It assumes that by-products never return, so that an uphill cycle can run, that a dose of Si or B limits itself, and that just one layer of a compound film can react in a cycle, and mixes freely. It also assumes that H and a co-reactant's own species don't crowd the precursor's, though in DFT's layers they do. Many windows rest on that, so a note gives rev-vdW-DF2's value with shared crowding where it differs. Each cycle has its own list of steps, whose choice can change a carbon-bearing precursor's growth hundreds of times, and decide whether there is any. A full layer can jam, since a step's products need their whole size in it, which can give a false lack of growth. Growth can be very sensitive to those sizes: making one residue 7% smaller cut one cycle's a hundredfold, and giving fragments that differ only in H their own sizes, in place of one, moved some onsets by over 200 K, in several functionals alike. Growth counts as the film's where it's near its composition, the precursor doesn't go on depositing with its residues, and no one foreign solid stays favoured, with over one atom a nm² of its foreign elements on the face, through all the doses (in unlimited growth, the precursor's) of the last cycle, or of most of the last ones where they swing. One usually is after some dose, so a real film may be impure. Growth doesn't count as self-limited where a longer dose of the precursor, or of a co-reactant with Al or Zn, was found to raise the deposit steeply, to several layers. All four functionals put every checked deposition from a halide, a carbonyl or RuO4 too far uphill, by about half of its enthalpy's mean size, so a lack of growth, or etching, may be false even where they agree. This model missed our pass mark against published processes (70% of each outcome right, and temperatures within 50 K, better than guessing their median and 75% in order). So did an earlier version, whose cases guided its changes. It ran at its own doses, on flat faces, and is fitted to no case, but wasn't built blind to any. Growth counted, self-limited or not, at any temperature that the paper tried, unless one foreign solid stayed favoured. The figures are rev-vdW-DF2's. Its new cases are too few for a pass. Of 6 processes that grew the metal, it grew it in 3, but all of those are just old cases with one more dose. In 6 that grew an oxide or a nitride, it grew no metal, but nothing else either. For 7 precursors, its temperatures of decomposition were a mean 219 K from the published ones (42% of the absolute temperature; +162 K with its sign), or 120 K (23%; +40 K) if their carbon can become graphite, against 85 K for guessing their median. Many of the published ones are only upper bounds, and one is disputed. On the old cases, which are no test of the changes, it grew the metal in 19 of the 24 that did (RPBE in 4, and rev-vdW-DF2 in 2 if every adsorbate crowds every other), and wrongly in 3 of the 11 that didn't. It was off by 78 K (16%; +58 K) in 18 lowest reported temperatures of growth, against 47 K for guessing, and by 267 K (50%; +255 K) in 8 of decomposition, or 126 K (24%; +37 K) with graphite, against 86 K. Temperatures outside 50 to 650 °C count as those ends, and without graphite 9 of the 15 precursors didn't decompose below 650 °C. Most of the processes that grew the metal burn the ligands of Ru, Rh or Ir, and none confirms the model's growth from a chloride, or of a silicide or an aluminide. The model also missed our pass mark on published processes for Co, Cu, Ni, Pt, W and four nitrides, with no silicide or aluminide among them. They were listed beforehand, but the model was then changed after runs on closely related cycles, and a few weren't calculated. In rev-vdW-DF2 it grew the metal in 13 of 15 that did (7 if every adsorbate crowds every other, and 4 in RPBE), though two of those were only a Cu precursor's own decomposition. The count stayed at 13 until more of nitrogen's steps were added, which made it 14, but that came after these results had been seen, so the gain is no test. It grew the metal in just 2 of 12 more that had been set aside as poorer tests. It grew a conducting nitride in 2 of 10 that did, and only from 450 °C. Of 28 that gave an oxide, another nitride or nothing, it wrongly grew the conductor in 11 (4 with that crowding), and nothing in 14. With O₂ or O₃ as the only co-reactant, all 12 processes of Co, Cu, Ni and W really gave oxides, but it gave the metal in 7. It was off by a mean 122 K (23% of the absolute temperature; +89 K with its sign) in 11 lowest reported temperatures of growth, most of all on the nitrides, against 79 K for guessing their median. In 11 temperatures of decomposition, many only bounds and none on Cu or Ni, it was off by 264 K (51%; +264 K), or 135 K (26%; +84 K) with graphite, against 66 K. Those figures count as 650 °C the 2 that didn't grow below that, and the 7 that didn't decompose (1 with graphite)."], "members": [{"member": "NiSi(010)", "note": "Perhaps lower in rev-vdW-DF2, r²SCAN+rVV10, optB88-vdW and RPBE. With shared crowding, 398 K. As the precursor lands, a ligand already lets go of much of its hold on the metal, so its binding includes that, and its first barriers aren't those of the whole molecule. Whether a search finds such a form is partly chance, and can make similar precursors' binding differ by over 2 eV. The precursor's carbon has no sink in the model's main runs, so any that stays shuts the face, and limits the growth by assumption. A lack of deposition by the precursor alone, or a window's upper end, is therefore no sign that it's stable. In the other limit, if its carbon can also become graphite with no barrier, which may be too easy, the precursor alone still stops up to 650 °C in rev-vdW-DF2. Other residues, or fragments that don't reach bare C, can still shut the face, so that is no sign of stability either. Near or below the simulated amounts of O*, DFT's layers rebuild the face or react, so their saturation is unsure, and a real face may go on reacting.", "rev-vdW-DF2": 323.0, "r²SCAN+rVV10": 323.0, "optB88-vdW": 323.0, "RPBE": 323.0}, {"member": "NiSi(111)", "note": "None up to 923 K in RPBE. Perhaps lower in rev-vdW-DF2, r²SCAN+rVV10 and optB88-vdW. Any metal from the precursor by itself grows at this compound face's rates, though it would soon cover the face, so such growth may be false. The precursor's carbon has no sink in the model's main runs, so any that stays shuts the face, and limits the growth by assumption. A lack of deposition by the precursor alone, or a window's upper end, is therefore no sign that it's stable. In the other limit, if its carbon can also become graphite with no barrier, which may be too easy, the precursor alone still stops up to 650 °C in rev-vdW-DF2. Other residues, or fragments that don't reach bare C, can still shut the face, so that is no sign of stability either. Near or below the simulated amounts of O*, DFT's layers rebuild the face or react, so their saturation is unsure, and a real face may go on reacting.", "rev-vdW-DF2": 323.0, "r²SCAN+rVV10": 323.0, "optB88-vdW": 323.0}, {"member": "NiSi₂(111)", "note": "None up to 923 K in RPBE. Perhaps lower in rev-vdW-DF2, r²SCAN+rVV10 and optB88-vdW. The precursor's carbon has no sink in the model's main runs, so any that stays shuts the face, and limits the growth by assumption. A lack of deposition by the precursor alone, or a window's upper end, is therefore no sign that it's stable. In the other limit, if its carbon can also become graphite with no barrier, which may be too easy, the precursor alone still stops up to 650 °C in rev-vdW-DF2. Other residues, or fragments that don't reach bare C, can still shut the face, so that is no sign of stability either. Near or below the simulated amounts of O*, DFT's layers rebuild the face or react, so their saturation is unsure, and a real face may go on reacting.", "rev-vdW-DF2": 323.0, "r²SCAN+rVV10": 323.0, "optB88-vdW": 323.0}], "agreement": {"margin": 25.0, "all methods but RPBE": {"on_each_member's_sign": {"agree": 3, "disagree": 0}, "on_each_pair's_order": {"agree": 0, "disagree": 0, "too_close_to_tell": 3}}, "all methods": {"on_each_member's_sign": {"agree": 3, "disagree": 0}, "on_each_pair's_order": {"agree": 0, "disagree": 0, "too_close_to_tell": 3}}, "r²SCAN+rVV10 against rev-vdW-DF2": {"on_each_member's_sign": {"agree": 3, "disagree": 0}, "on_each_pair's_order": {"agree": 0, "disagree": 0, "too_close_to_tell": 3}, "mean_difference": 0.0, "mean_absolute_difference_as_percent_of_the_mean_size": 0.0, "mean_absolute_difference_in_changes_between_members_as_percent_of_their_mean_size": null}, "optB88-vdW against rev-vdW-DF2": {"on_each_member's_sign": {"agree": 3, "disagree": 0}, "on_each_pair's_order": {"agree": 0, "disagree": 0, "too_close_to_tell": 3}, "mean_difference": 0.0, "mean_absolute_difference_as_percent_of_the_mean_size": 0.0, "mean_absolute_difference_in_changes_between_members_as_percent_of_their_mean_size": null}}}, {"quantity": "the width of the film's window of self-limited growth up to 400 °C, in K (25 for each temperature in it)", "methods_and_checks": ["Our own mean-field simulations of thermal ALD on one face of the film, every 25 °C from 50 to 650 °C, with rate constants from plane-wave DFT: rev-vdW-DF2's structures and vibrations, and each functional's single points. Doses are 10 Pa of the precursor for 2 s and 100 Pa of each co-reactant for 10 s. optB88-vdW is close kin to rev-vdW-DF2, and RPBE has no dispersion, which can give a molecule a false barrier to landing. The model has only the film's own surface and buries free carbon only where a quantity says so, so it can miss the decomposition that ends a real window. It assumes that by-products never return, so that an uphill cycle can run, that a dose of Si or B limits itself, and that just one layer of a compound film can react in a cycle, and mixes freely. It also assumes that H and a co-reactant's own species don't crowd the precursor's, though in DFT's layers they do. Many windows rest on that, so a note gives rev-vdW-DF2's value with shared crowding where it differs. Each cycle has its own list of steps, whose choice can change a carbon-bearing precursor's growth hundreds of times, and decide whether there is any. A full layer can jam, since a step's products need their whole size in it, which can give a false lack of growth. Growth can be very sensitive to those sizes: making one residue 7% smaller cut one cycle's a hundredfold, and giving fragments that differ only in H their own sizes, in place of one, moved some onsets by over 200 K, in several functionals alike. Growth counts as the film's where it's near its composition, the precursor doesn't go on depositing with its residues, and no one foreign solid stays favoured, with over one atom a nm² of its foreign elements on the face, through all the doses (in unlimited growth, the precursor's) of the last cycle, or of most of the last ones where they swing. One usually is after some dose, so a real film may be impure. Growth doesn't count as self-limited where a longer dose of the precursor, or of a co-reactant with Al or Zn, was found to raise the deposit steeply, to several layers. All four functionals put every checked deposition from a halide, a carbonyl or RuO4 too far uphill, by about half of its enthalpy's mean size, so a lack of growth, or etching, may be false even where they agree. This model missed our pass mark against published processes (70% of each outcome right, and temperatures within 50 K, better than guessing their median and 75% in order). So did an earlier version, whose cases guided its changes. It ran at its own doses, on flat faces, and is fitted to no case, but wasn't built blind to any. Growth counted, self-limited or not, at any temperature that the paper tried, unless one foreign solid stayed favoured. The figures are rev-vdW-DF2's. Its new cases are too few for a pass. Of 6 processes that grew the metal, it grew it in 3, but all of those are just old cases with one more dose. In 6 that grew an oxide or a nitride, it grew no metal, but nothing else either. For 7 precursors, its temperatures of decomposition were a mean 219 K from the published ones (42% of the absolute temperature; +162 K with its sign), or 120 K (23%; +40 K) if their carbon can become graphite, against 85 K for guessing their median. Many of the published ones are only upper bounds, and one is disputed. On the old cases, which are no test of the changes, it grew the metal in 19 of the 24 that did (RPBE in 4, and rev-vdW-DF2 in 2 if every adsorbate crowds every other), and wrongly in 3 of the 11 that didn't. It was off by 78 K (16%; +58 K) in 18 lowest reported temperatures of growth, against 47 K for guessing, and by 267 K (50%; +255 K) in 8 of decomposition, or 126 K (24%; +37 K) with graphite, against 86 K. Temperatures outside 50 to 650 °C count as those ends, and without graphite 9 of the 15 precursors didn't decompose below 650 °C. Most of the processes that grew the metal burn the ligands of Ru, Rh or Ir, and none confirms the model's growth from a chloride, or of a silicide or an aluminide. The model also missed our pass mark on published processes for Co, Cu, Ni, Pt, W and four nitrides, with no silicide or aluminide among them. They were listed beforehand, but the model was then changed after runs on closely related cycles, and a few weren't calculated. In rev-vdW-DF2 it grew the metal in 13 of 15 that did (7 if every adsorbate crowds every other, and 4 in RPBE), though two of those were only a Cu precursor's own decomposition. The count stayed at 13 until more of nitrogen's steps were added, which made it 14, but that came after these results had been seen, so the gain is no test. It grew the metal in just 2 of 12 more that had been set aside as poorer tests. It grew a conducting nitride in 2 of 10 that did, and only from 450 °C. Of 28 that gave an oxide, another nitride or nothing, it wrongly grew the conductor in 11 (4 with that crowding), and nothing in 14. With O₂ or O₃ as the only co-reactant, all 12 processes of Co, Cu, Ni and W really gave oxides, but it gave the metal in 7. It was off by a mean 122 K (23% of the absolute temperature; +89 K with its sign) in 11 lowest reported temperatures of growth, most of all on the nitrides, against 79 K for guessing their median. In 11 temperatures of decomposition, many only bounds and none on Cu or Ni, it was off by 264 K (51%; +264 K), or 135 K (26%; +84 K) with graphite, against 66 K. Those figures count as 650 °C the 2 that didn't grow below that, and the 7 that didn't decompose (1 with graphite)."], "members": [{"member": "NiSi(010)", "note": "As the precursor lands, a ligand already lets go of much of its hold on the metal, so its binding includes that, and its first barriers aren't those of the whole molecule. Whether a search finds such a form is partly chance, and can make similar precursors' binding differ by over 2 eV. The precursor's carbon has no sink in the model's main runs, so any that stays shuts the face, and limits the growth by assumption. A lack of deposition by the precursor alone, or a window's upper end, is therefore no sign that it's stable. In the other limit, if its carbon can also become graphite with no barrier, which may be too easy, the precursor alone still stops up to 650 °C in rev-vdW-DF2. Other residues, or fragments that don't reach bare C, can still shut the face, so that is no sign of stability either. Near or below the simulated amounts of O*, DFT's layers rebuild the face or react, so their saturation is unsure, and a real face may go on reacting.", "rev-vdW-DF2": 0.0, "r²SCAN+rVV10": 0.0, "optB88-vdW": 0.0, "RPBE": 0.0}, {"member": "NiSi(111)", "note": "Any metal from the precursor by itself grows at this compound face's rates, though it would soon cover the face, so such growth may be false. The precursor's carbon has no sink in the model's main runs, so any that stays shuts the face, and limits the growth by assumption. A lack of deposition by the precursor alone, or a window's upper end, is therefore no sign that it's stable. In the other limit, if its carbon can also become graphite with no barrier, which may be too easy, the precursor alone still stops up to 650 °C in rev-vdW-DF2. Other residues, or fragments that don't reach bare C, can still shut the face, so that is no sign of stability either. Near or below the simulated amounts of O*, DFT's layers rebuild the face or react, so their saturation is unsure, and a real face may go on reacting.", "rev-vdW-DF2": 0.0, "r²SCAN+rVV10": 0.0, "optB88-vdW": 0.0, "RPBE": 0.0}, {"member": "NiSi₂(111)", "note": "The precursor's carbon has no sink in the model's main runs, so any that stays shuts the face, and limits the growth by assumption. A lack of deposition by the precursor alone, or a window's upper end, is therefore no sign that it's stable. In the other limit, if its carbon can also become graphite with no barrier, which may be too easy, the precursor alone still stops up to 650 °C in rev-vdW-DF2. Other residues, or fragments that don't reach bare C, can still shut the face, so that is no sign of stability either. Near or below the simulated amounts of O*, DFT's layers rebuild the face or react, so their saturation is unsure, and a real face may go on reacting.", "rev-vdW-DF2": 0.0, "r²SCAN+rVV10": 0.0, "optB88-vdW": 0.0, "RPBE": 0.0}], "agreement": {"margin": 25.0, "all methods but RPBE": {"on_each_member's_sign": {"agree": 0, "disagree": 0, "too_close_to_tell": 3}, "on_each_pair's_order": {"agree": 0, "disagree": 0, "too_close_to_tell": 3}}, "all methods": {"on_each_member's_sign": {"agree": 0, "disagree": 0, "too_close_to_tell": 3}, "on_each_pair's_order": {"agree": 0, "disagree": 0, "too_close_to_tell": 3}}, "r²SCAN+rVV10 against rev-vdW-DF2": {"on_each_member's_sign": {"agree": 0, "disagree": 0, "too_close_to_tell": 3}, "on_each_pair's_order": {"agree": 0, "disagree": 0, "too_close_to_tell": 3}, "mean_difference": 0.0, "mean_absolute_difference_as_percent_of_the_mean_size": null, "mean_absolute_difference_in_changes_between_members_as_percent_of_their_mean_size": null}, "optB88-vdW against rev-vdW-DF2": {"on_each_member's_sign": {"agree": 0, "disagree": 0, "too_close_to_tell": 3}, "on_each_pair's_order": {"agree": 0, "disagree": 0, "too_close_to_tell": 3}, "mean_difference": 0.0, "mean_absolute_difference_as_percent_of_the_mean_size": null, "mean_absolute_difference_in_changes_between_members_as_percent_of_their_mean_size": null}, "RPBE against rev-vdW-DF2": {"on_each_member's_sign": {"agree": 0, "disagree": 0, "too_close_to_tell": 3}, "on_each_pair's_order": {"agree": 0, "disagree": 0, "too_close_to_tell": 3}, "mean_difference": 0.0, "mean_absolute_difference_as_percent_of_the_mean_size": null, "mean_absolute_difference_in_changes_between_members_as_percent_of_their_mean_size": null}}}]}